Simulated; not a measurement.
{"formula": "La4Rh4Ge3", "space_group": "C2/c", "property": "Bader charges", "method": {"name": "r²SCAN, with Bader's analysis of the density", "program": "our DFT code", "known_error": "In our tests on over 100 crystals, our DFT code's and VASP's mean charges of an element differed by 0.01 e in the median, and by about 0.3 e at most, in perchlorates, where our DFT code's match a calculation with all the electrons."}, "notes": ["Sites are numbered by element in the order of the structure's list, and are given only where an element's atoms differ by 0.05 e or more.", "A Bader charge is not an oxidation state: in a salt it's usually smaller, and in an alloy it also counts how the atoms share the space.", "Our own script averages the atoms' charges, and gives any maximum of the density on a bond between two like atoms of a non-metal or metalloid to those atoms.", "Electrons between the atoms, as in an electride, count as an atom's unless the density has a maximum there."], "values": {"mean_charges_e": {"La": 1.4, "Rh": -1.01, "Ge": -0.52}, "charges_of_unlike_sites_e": {"La1": 1.35, "La2": 1.45, "Rh1": -1.06, "Rh2": -0.96, "Ge1": -0.65, "Ge2": -0.45}, "mean_basin_volumes_Å3": {"La": 21.7, "Rh": 21.9, "Ge": 20.4}}, "structure": {"cell": {"a": 21.06, "b": 5.89, "c": 8.18, "beta": 111.67}, "sites": [["La", "8f", 0.066, 0.1515, 0.1706], ["La", "8f", 0.1706, 0.3906, 0.9025], ["Rh", "8f", 0.061, 0.3652, 0.5178], ["Rh", "8f", 0.2187, 0.145, 0.3251], ["Ge", "4e", 0, 0.6391, 0.25], ["Ge", "8f", 0.1738, 0.119, 0.5693]], "relaxed_in": "r²SCAN", "starting_structure": "a guess, made by putting other elements into another crystal's structure, and relaxing or resizing it with learned potentials"}, "ground_state": {"method": "r²SCAN", "program": "our DFT code", "energy_above_hull_meV_per_atom": 0, "magnetic_order": "none"}, "run_times": {"this_property": ["Our DFT code, r²SCAN single point with Bader charges (22 atoms, 200 k-points): 26 s on 16 vCPUs (AMD EPYC)."]}}